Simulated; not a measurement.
{"material": "Fm-3m Co₂FeSi(110) on Fddd Sc₂Se₃(001)", "family": "metals on semiconductors and insulators", "design": {"substrate": "Sc2Se3", "film": "Co2FeSi", "fit": 1}, "method": "One abrupt interface between two stoichiometric slabs in vacuum, at 0 K, with the film strained to the substrate. Indices are on the axes of each space group's standard setting. Each crystal was relaxed beforehand in r²SCAN+rVV10 in VASP. The learned potential PET-MAD ranked its faces and endings, and with D3 chose the arrangement, and but for magnetic metals and some other magnets set the film's thinning and inner displacements and each slab's far face, which DFT holds as they are. r²SCAN+rVV10 in our DFT code (PAW, 480 eV, dipole correction) relaxed up to 6 Å on each side of the interface, and the same atoms of each slab alone, for up to three pairs of endings. The values are those of the pair with the highest work of separation less the cost of its two cuts, which is the potential's less what the bare slabs gain in DFT. Band edges are those of the unstrained bulk crystals in HSE06, plus any spin–orbit shift from r²SCAN in VASP, lined up by the atoms' potentials in each slab's middle, and followed to the interface along any field there.", "check_against_measurements": {"summary": "The barriers were compared with published measurements on 249 pairs, whatever face was measured and with a pair's two barriers related by its measured gap, and were 0.45 eV off for electrons and 0.53 for holes (root mean square), with the largest misses on wide gaps. Their differences between two substrates under one metal beat predicting none, though for electrons only narrowly without the gaps of over 5 eV, but those between two metals on one substrate didn't: they were 0.44 eV off against 0.38, though 70% of those measured at 0.2 eV or more had the right sign. The works were compared with those of 62 pairs, mostly from liquid drops on ceramics or glass and then raised by 28% (the median by which the solid metals' calculated surface energies exceed their liquids' measured surface tensions), and were 0.76 J/m² too high on average, most of all on nitrides, SiC and diamond, and their differences were worse than predicting none (1.04 against 0.54 J/m²). The dipole is unchecked. Where two metals' barriers were calculated to differ by 0.65 eV or more, the measured difference was typically a third of that, so a ranking of metals is the calculation's, and may not hold in real contacts. The 25 electron barriers that were calculated at 0.6 eV or less, with 1.5 eV or more for holes, were 0.5 eV too low on average. About a fifth of the library was added after this comparison: most of its magnets, ordered alloys and semimetals, every crystal of over 24 atoms, and those with Pr, Nd or a noble gas. Eleven electron barriers with those metals, seven of them Cr's, were then 0.77 eV off, or 0.43 without Cr on BN, which was 2.2 eV too low. Three more were stopped unfinished.", "properties": {"electron barrier": {"bar": "missed, with an error in a change of substrate of 0.63 eV, against a bar of 0.40 and 1.31 for predicting no change", "least_change_taken_as_resolved": "0.65 eV"}, "hole barrier": {"bar": "missed, with an error in a change of substrate of 0.80 eV, against a bar of 0.40 and 1.71 for predicting no change", "least_change_taken_as_resolved": "0.8 eV"}}, "failed": {"a barrier's change between two metals on one substrate": "an error of 0.44 eV, against a bar of 0.40 and 0.38 for predicting no change", "work of separation": "an error in a change of 1.04 J/m², against a bar of 0.45 and 0.54 for predicting no change"}}, "known_limit": "Against measurements of liquid metals on crystals with a gap, this method's works of separation did worse than predicting no change. They are those of ideal, clean faces, and can be many times the measured ones, above all on diamond, SiC and nitrides. Our DFT code often warns that a k-mesh, which is shifted off Γ, lacks the crystal's symmetry. For 107 bulk crystals with that warning, the HSE06 gaps were within 0.1 eV of VASP's. Its effect on the slabs is untested.", "warnings": ["r²SCAN often makes a magnetic metal's moments too large, as it may Co₂FeSi's.", "Nothing tests how far the two crystals would react in time, or whether this interface could be grown. Other faces, endings or oxygen contents can give very different values."], "caution": "Some of these results are doubtful; see the notes after them.", "substrate": {"formula": "Sc2Se3", "space_group": "Fddd", "lattice_lengths_A": [7.689, 10.84, 23.003], "face": "(001)", "cells_in_the_ending": 1, "outer_planes_before_relaxing": "ScSe₂, Sc₂Se₂ at 1.9 Å", "on_the_relaxed_bare_face": "each element's outermost atom lies at a depth of 0.0 Å for Se and 0.3 Å for Sc", "hse06_gap_eV": 1.25, "r2scan_rvv10_gap_without_spin_orbit_coupling_eV": 0.9, "spin_orbit_coupling_included": true, "bare_ionisation_energy_eV": 5.45, "bare_electron_affinity_eV": 4.2}, "film": {"formula": "Co2FeSi", "space_group": "Fm-3m", "lattice_lengths_A": [5.587, 5.587, 5.587], "face": "(110)", "cells_in_the_ending": 1, "outer_planes_before_relaxing": "Co₂FeSi, Co₂FeSi at 2.0 Å", "on_the_relaxed_bare_face": "each element's outermost atom lies at a depth of 0.0 Å for Si, 0.0 Å for Fe and 0.2 Å for Co", "note": "The lattice lengths are the unstrained crystal's, and the bare levels the strained film's.", "bare_work_function_eV": 5.03}, "fit": "2 cells of Co₂FeSi(110) on 1 of Sc₂Se₃(001), with [1-12] along [110], in 41.7 Å² and 88 atoms; the film is strained by −2.7% and −3.0% in the plane and +3.1% along its normal", "values": {"electron_barrier_eV": 0.19, "hole_barrier_eV": 1.06, "work_of_separation_J_per_m2": 1.55, "shortest_distance_across_A": 2.5, "interface_dipole_eV": 0.64}, "standard_errors": {"electron_barrier_eV": 0.2, "hole_barrier_eV": 0.2, "interface_dipole_eV": 0.2}, "definitions": {"electron_barrier_eV": "The substrate's conduction edge less the Fermi level.", "hole_barrier_eV": "The Fermi level less the substrate's valence edge.", "work_of_separation_J_per_m2": "The energy to part the interface into two relaxed slabs, with the film still strained.", "shortest_distance_across_A": "The shortest distance between an atom of the substrate and one of the film.", "interface_dipole_eV": "How far joining raises the film's levels against the substrate's, from where a common vacuum level puts them.", "standard_errors": "Rough allowances for tied endings, a field in a slab, charge in r²SCAN's bands or a semimetal's gap on the k-mesh. They aren't statistical, and leave out the method's own error."}, "search": ["the learned potential PET-MAD, with D3's dispersion, relaxed 32 placings, and has a work of separation of 1.40 J/m² for this one", "Sc₂Se₃ ends, before relaxing and in one cell of its face, in ScSe₂, Sc₂Se₂ at 1.9 Å", "Co₂FeSi ends, before relaxing and in one cell of its face, in Co₂FeSi, Co₂FeSi at 2.0 Å", "the potential has no spin, and was given Ni in place of Co and Cr in place of Fe", "in the search, magnetic Co₂FeSi kept its bulk's structure throughout"], "other_endings": [], "bonding": "shortest distance across 2.50 Å (Co–Se, the film's atom first); contacts within 1.17 times their covalent radii and 0.7 Å of both atoms' shortest: Co–Se 9.6 per nm² at 2.50–2.55 Å, Co–Sc 4.8 per nm² at 2.67 Å, Fe–Se 9.6 per nm² at 2.67–2.69 Å, Si–Sc 4.8 per nm² at 2.99–3.00 Å", "magnetism": ["bulk Co₂FeSi is ferromagnetic, with 1.5 µB on Co and 3.1 µB on Fe and 6.0 µB for each formula unit, which came lowest from 10 collinear starts in VASP's r²SCAN before it was relaxed, by 186 meV for each magnetic atom; longer and non-collinear orders weren't tried, and the real crystal's may differ", "in our DFT code's spheres, which differ from VASP's, its magnetic atoms nearest the interface have 1.3 µB on Co and 3.0 µB on Fe, against 1.4 µB on Co and 3.1 µB on Fe at the bare face; inside the slab they have 1.5 µB on Co and 3.0 µB on Fe", "with spins started as in the bulk, the joined cell has 67.8 µB, and its parts 67.6"], "moments_of_the_structures_atoms_bohr_magnetons": [0.0, 0.0, 0.0, 0.0, -0.0, -0.0, 0.0, -0.0, -0.0, 0.0, 0.0, -0.0, -0.0, 0.0, -0.0, -0.0, 0.0, -0.0, -0.0, 0.0, -0.0, -0.0, -0.0, -0.0, -0.0, -0.0, -0.0, -0.0, -0.0, -0.01, -0.01, 0.0, 0.0, -0.05, 0.0, 0.0, -0.04, 0.05, 0.05, -0.07, 1.51, 1.51, 3.04, -0.06, 1.45, 1.45, 2.98, -0.01, 1.46, 1.46, 3.03, -0.01, 1.47, 1.47, 3.01, -0.01, 1.41, 1.41, 2.97, -0.01, 1.28, 1.28, 3.05, -0.01, 1.51, 1.51, 3.04, -0.06, 1.45, 1.45, 2.98, -0.01, 1.46, 1.46, 3.03, -0.01, 1.47, 1.47, 3.01, -0.01, 1.41, 1.41, 2.98, -0.01, 1.26, 1.26, 3.05, -0.01], "structure": {"cell_A": [[6.645, 0.0, 0.0], [2.197, 6.271, 0.0], [0.0, 0.0, 48.0]], "symbols": "Sc Se Se Sc Se Se Sc Se Se Sc Sc Se Se Sc Se Se Sc Se Se Sc Sc Se Se Sc Se Se Sc Se Se Sc Sc Se Se Sc Se Se Sc Se Se Sc Co Co Fe Si Co Co Fe Si Co Co Fe Si Co Co Fe Si Co Co Fe Si Co Co Fe Si Co Co Fe Si Co Co Fe Si Co Co Fe Si Co Co Fe Si Co Co Fe Si Co Co Fe Si", "substrate_atoms": 40, "positions_from_the_learned_potential_A": [[4.42, 3.14, 7.74], [6.49, 4.61, 7.37], [2.34, 1.65, 7.37], [7.74, 3.14, 9.22], [5.55, 1.52, 9.37], [3.29, 4.76, 9.38], [3.32, 0.01, 9.23], [2.23, 1.61, 11.18], [6.62, 4.67, 11.18], [4.42, 3.14, 11.28], [7.74, 3.14, 13.13], [3.31, 4.67, 13.16], [5.53, 1.6, 13.16], [6.64, 0.0, 15.02], [6.64, 4.69, 15.04], [2.2, 1.58, 15.04], [4.42, 3.14, 15.07], [5.57, 1.55, 16.93], [3.28, 4.72, 16.93], [7.74, 3.14, 16.95], [0.0, 0.0, 18.88], [2.18, 1.58, 18.91], [6.66, 4.69, 18.91], [3.32, 0.0, 20.77], [3.3, 4.72, 20.79], [5.54, 1.55, 20.79], [1.1, 3.14, 20.82], [6.63, 4.74, 22.68], [2.21, 1.53, 22.68], [8.84, 6.27, 22.7], [3.32, 0.0, 24.57], [5.53, 1.55, 24.65], [3.31, 4.72, 24.65], [4.42, 3.15, 26.48], [2.19, 1.62, 26.49], [6.65, 4.66, 26.5], [0.0, 0.0, 26.51], [3.28, 4.67, 28.44], [5.56, 1.6, 28.44], [3.32, 0.0, 28.22], [3.29, 2.38, 40.63], [1.08, 0.81, 40.63], [7.72, 3.16, 40.63], [5.51, 1.6, 40.63], [6.61, 2.38, 38.6], [2.18, 3.95, 38.6], [6.62, 0.03, 38.6], [2.19, 1.6, 38.6], [3.29, 2.38, 36.56], [1.08, 0.81, 36.56], [7.72, 3.16, 36.56], [5.51, 1.6, 36.56], [6.61, 2.38, 34.52], [2.18, 3.95, 34.52], [6.62, 0.03, 34.52], [2.19, 1.6, 34.52], [3.29, 2.38, 32.49], [1.08, 0.81, 32.49], [7.72, 3.16, 32.49], [5.51, 1.6, 32.49], [6.61, 2.38, 30.45], [2.18, 3.95, 30.45], [6.62, 0.03, 30.45], [2.19, 1.6, 30.45], [7.71, 5.52, 40.63], [5.5, 3.95, 40.63], [3.3, 0.03, 40.63], [3.28, 4.73, 40.63], [4.39, 5.52, 38.6], [4.4, 0.81, 38.6], [4.4, 3.16, 38.6], [6.61, 4.73, 38.6], [7.71, 5.52, 36.56], [5.5, 3.95, 36.56], [3.3, 0.03, 36.56], [3.28, 4.73, 36.56], [4.39, 5.52, 34.52], [4.4, 0.81, 34.52], [4.4, 3.16, 34.52], [6.61, 4.73, 34.52], [7.71, 5.52, 32.49], [5.5, 3.95, 32.49], [3.3, 0.03, 32.49], [3.28, 4.73, 32.49], [4.39, 5.52, 30.45], [4.4, 0.81, 30.45], [4.4, 3.16, 30.45], [6.61, 4.73, 30.45]], "relaxed_positions_A": [[4.42, 3.14, 7.74], [6.49, 4.61, 7.37], [2.34, 1.65, 7.37], [7.74, 3.14, 9.22], [5.55, 1.52, 9.37], [3.29, 4.76, 9.38], [3.32, 0.01, 9.23], [2.23, 1.61, 11.18], [6.62, 4.67, 11.18], [4.42, 3.14, 11.28], [7.74, 3.14, 13.13], [3.31, 4.67, 13.16], [5.53, 1.6, 13.16], [6.64, 0.0, 15.02], [6.64, 4.69, 15.04], [2.2, 1.58, 15.04], [4.42, 3.14, 15.07], [5.57, 1.55, 16.93], [3.28, 4.72, 16.93], [7.74, 3.14, 16.95], [0.0, 0.0, 18.88], [2.18, 1.58, 18.91], [6.66, 4.69, 18.91], [3.32, 0.0, 20.77], [3.3, 4.72, 20.79], [5.54, 1.55, 20.79], [1.1, 3.14, 20.82], [6.63, 4.74, 22.68], [2.21, 1.53, 22.68], [8.84, 6.27, 22.7], [3.32, 0.0, 24.59], [5.52, 1.55, 24.64], [3.32, 4.73, 24.65], [4.42, 3.14, 26.47], [2.2, 1.6, 26.52], [6.64, 4.67, 26.52], [-0.0, 0.0, 26.5], [3.27, 4.68, 28.45], [5.56, 1.6, 28.45], [3.32, 0.0, 28.26], [3.31, 2.36, 40.58], [1.1, 0.8, 40.58], [7.73, 3.15, 40.58], [5.52, 1.58, 40.58], [6.63, 2.36, 38.54], [2.19, 3.93, 38.54], [6.64, 0.01, 38.54], [2.2, 1.58, 38.54], [3.31, 2.36, 36.51], [1.1, 0.8, 36.51], [7.73, 3.15, 36.51], [5.52, 1.58, 36.51], [6.63, 2.37, 34.51], [2.19, 3.93, 34.51], [6.64, 0.01, 34.5], [2.2, 1.58, 34.48], [3.33, 2.38, 32.5], [1.08, 0.78, 32.5], [7.74, 3.15, 32.49], [5.53, 1.58, 32.49], [6.63, 2.36, 30.58], [2.19, 3.93, 30.58], [6.64, 0.01, 30.32], [2.19, 1.59, 30.55], [7.73, 5.5, 40.58], [5.52, 3.93, 40.58], [3.31, 0.01, 40.58], [3.3, 4.72, 40.58], [4.4, 5.5, 38.54], [4.42, 0.8, 38.54], [4.41, 3.15, 38.54], [6.62, 4.72, 38.54], [7.73, 5.5, 36.51], [5.52, 3.93, 36.51], [3.31, 0.01, 36.51], [3.3, 4.72, 36.51], [4.41, 5.5, 34.51], [4.42, 0.79, 34.51], [4.41, 3.15, 34.5], [6.62, 4.72, 34.48], [7.75, 5.52, 32.5], [5.5, 3.92, 32.5], [3.31, 0.01, 32.5], [3.3, 4.71, 32.49], [4.42, 5.51, 30.57], [4.41, 0.79, 30.57], [4.41, 3.15, 30.32], [6.63, 4.7, 30.55]], "largest_force_eV_per_A": 0.035}, "notes_on_the_results": {"warnings": ["The Fermi level has reached r²SCAN's own conduction band, whose carriers hold it back, so the barriers are less sure. The edges are read just behind the relaxed atoms."]}, "run_times": ["structure search with the learned potential PET-MAD and D3 (88 atoms): 131 s on 16 vCPUs (AMD EPYC).", "r²SCAN+rVV10 potentials and edges of a bulk crystal in our DFT code (20 atoms): 9 s on 16 vCPUs (AMD EPYC).", "HSE06 band edges of a bulk crystal in our DFT code (20 atoms): 35 s on 60 vCPUs (AMD EPYC).", "r²SCAN+rVV10 relaxation of a slab in our DFT code, 3 runs (40 to 88 atoms): 86 to 2,456 s each on 16 vCPUs (AMD EPYC).", "r²SCAN+rVV10 single point of a slab in our DFT code (88 atoms): 475 s on 60 vCPUs (Intel Xeon).", "r²SCAN+rVV10 single point of a slab in our DFT code, 2 runs (40 to 48 atoms): 83 to 84 s each on 16 vCPUs (AMD EPYC)."]}